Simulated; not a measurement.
{"formula": "Na3TmBr6", "space_group": "C2", "property": "effective masses", "method": {"name": "r²SCAN+rVV10 without spin–orbit coupling or phonons, as the bare bands' conductivity masses, averaged over each edge's carriers at 300 K", "program": "Our DFT code and BoltzTraP2 26.3.1", "known_error": "We have no test with 4f electrons in the core, and in our tests against HSE06 with spin–orbit coupling, r²SCAN's mean masses were 8% off for the electrons of 12 semiconductors and 13% off for the holes of nine, which were mostly too light."}, "notes": ["A carrier's mass is the harmonic mean over directions.", "The distance to the next band is the least at one k-point, among the states within 0.1 eV of the edge.", "Real 4f levels, which are left out, can lie within the gap, and then take the place of a band edge.", "Coordinates of k are in the reciprocal axes of the conventional cell.", "The remaining notes are on the crystal's structure and ground state.", "Tm is calculated as trivalent, with its 4f electrons held in the core, so their moment and levels are left out. Its PAW file is pslibrary's, regenerated with an added f projector that was set by agreement with VASP.", "Tm's empty 4f level may really lie below the conduction band, and narrow the gap.", "The gap in r²SCAN+rVV10 is usually too narrow, unless a real 4f level lies inside it."], "values": {"electron_mass_mₑ": 1.6, "electron_masses_by_direction_mₑ": {"at 15° from the normal to the bc plane": 1.4, "along b": 1.6, "at 15° from c": 1.8}, "electron_density_of_states_mass_mₑ": 2.9, "effective_density_of_conduction_states_at_300_K_per_cm3": 1.3e+20, "conduction_bottom_at": "zone-boundary point k = (0, 1, 0)", "distance_to_the_next_conduction_band_eV": 0.09, "hole_mass_mₑ": 2.5, "hole_masses_by_direction_mₑ": {"at 6° from the normal to the ab plane": 1.2, "at 6° from a": 4.5, "along b": 6.3}, "hole_density_of_states_mass_mₑ": 4.4, "effective_density_of_valence_states_at_300_K_per_cm3": 2.3e+20, "valence_top_at": "Γ", "distance_to_the_next_valence_band_eV": 0.01}, "structure": {"cell": {"a": 7.202, "b": 12.339, "c": 7.102, "beta": 110.35}, "sites": [["Na", "2a", 0, 0, 0], ["Na", "2a", 0, 0.3316, 0], ["Na", "2b", 0, 0.4925, 0.5], ["Tm", "2a", 0, 0.6681, 0], ["Br", "4c", 0.2364, 0.5095, 0.241], ["Br", "4c", 0.232, 0.6649, 0.7627], ["Br", "4c", 0.2411, 0.8255, 0.2391]], "relaxed_in": "r²SCAN+rVV10", "starting_structure": "a guess, made by putting other elements into another crystal's structure, and relaxing or resizing it with learned potentials"}, "ground_state": {"method": "r²SCAN+rVV10", "program": "our DFT code", "energy_above_hull_meV_per_atom": 4, "magnetic_order_without_4f_moments": "none"}, "notes_on_the_results": {"notes": ["The remaining notes are on the crystal's structure and ground state.", "Only estimates put some other structures of this formula higher, so one may still be lower. They rest partly on a stored DFT result in VASP's r²SCAN+rVV10, shifted by a fit to the scale of our DFT code's r²SCAN+rVV10, and partly on structures that a learned potential relaxed, and DFT didn't."]}, "run_times": {"this_property": ["Our DFT code, r²SCAN+rVV10 single point with band energies, 5 runs (10 atoms, 36 k-points): from 12 s (bands at 63 k-points) to 40 s (bands at 320 k-points) on 16 vCPUs, summing to 99 s.", "Our DFT code, r²SCAN+rVV10 single point with band energies (10 atoms, 36 k-points, bands at 1 k-point): 19 s on 4 vCPUs (Intel Xeon).", "BoltzTraP2, band interpolation and Boltzmann transport (10 atoms, 10 bands, 594 irreducible k-points): 8 s on 4 vCPUs (AMD EPYC).", "Together these used 28 vCPU-minutes."]}}